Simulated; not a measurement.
{"reaction": "Cu(P(CH3)3)(acac) + AlCl3 → Cu(P(CH3)3)Cl + Al(acac)Cl2", "what": "Exchange of ligands in the gas: acac on Cu changes places with Cl on the Al of AlCl3.", "abbreviations": {"acac": "acetylacetonate, C5H7O2"}, "about": "One reaction of two uncharged molecules in the gas. The first is a precursor for atomic layer or chemical vapour deposition, a fragment of one or the product of its earlier exchanges, and the other a co-reactant, etchant, by-product or radical that it may meet. Such reactions run where doses overlap, and are only analogues of those on a surface. The reaction was listed by rule, so the same pair may react faster in another way, and its molecules may never have been made. Each is taken as a monomer, though some, such as BH3 and many of Al's, dimerise. Formulas show which atoms are joined, and no multiple bonds.", "method": {"program": "PySCF 2.15.1, in Gaussian basis sets with density fitting. Elements beyond Kr have scalar-relativistic core potentials, and lighter ones no relativity.", "search": "The learned potential OrbMol-v2 searched each molecule's shapes, conformers and spins. It sought the path from random guesses with the bonds half made, and by drawing the free molecules together, and followed each saddle down on both sides. Isomers of one complex are taken to interconvert freely.", "structures": "The lowest few forms of each molecule and the lowest path's saddles were relaxed in ωB97X-D3(BJ), in def2-TZVP with def2-SVP on C and H. So were that path's intermediates, and the reactants' complex and the deepest one where the potential binds them by over 34 kJ/mol, in one whole spin. That functional also gave the harmonic vibrations (by finite differences), the dipoles, the Mayer bond orders and the Hirshfeld charges, whose free atoms are spherical, spin-restricted Hartree–Fock ones.", "energies": "Single points on those structures in def2-TZVPD, with no counterpoise correction. ωB97M-V is the main method, and each molecule has the spin that is lowest in it. Open shells are unrestricted, and so is a singlet saddle, pair's complex or molecule with a partly filled d shell, where ωB97X-D3(BJ) finds that lower. Those states were tested for stability only in that functional, from which the others start. The d⁰ molecules of Cr, Ru and Os were tested too, unless a doubt says otherwise, but are taken as open shells only where all four functionals prefer that by 8 kJ/mol or more, since exact exchange favours it. Other singlet molecules are restricted and untested. r²SCAN has no exact exchange, and usually puts barriers too low. Spin–orbit coupling is left out, but for the levels of free O, OH and halogen atoms, which are from separate first-order PBE0 runs in our DFT code.", "thermal_terms": "Ideal gases at 1 bar, of rigid rotors with unscaled harmonic vibrations, each in one conformer. The entropy of modes under about 100 cm⁻¹ is damped by Grimme's formula. All the methods share these terms.", "rates": "Transition-state theory from the free reactants over each saddle, with Eckart's tunnelling. That is in series with their meeting, as hard spheres 5 Å across, and with the products' parting, by detailed balance with such a meeting (or for a single product, with its falling apart at kT/h). They're forward rates, in the limit of high pressure, with any complex in a steady state. An error of 10 kJ/mol changes one eightfold at 300 °C. The shared entropies' error can be tenfold too, and isn't in the spread."}, "known_errors": ["Against measurements on small molecules, ωB97M-V missed three of our five marks. Its reaction enthalpies are off by 7 kJ/mol on average (8%) in 27 cases with no transition metal, which passed, and by 20 (24%) in 14 with one, which missed. Its 16 rates of abstraction are off threefold on average, which passed. Its 12 other rates are off twentyfold, and their changes between like cases by 106%, which missed. The worst are its only two of transition metals: Ti(NMe2)4 with NH3 is ten million times too slow, for no known reason, and Fe(CO)4 with H2, which changes spin, 20,000 times too fast. Its 20 activation energies are off by 7 kJ/mol (42%), which missed. In that order CCSD(T), which lacks that Ti case, is off by 6%, 16%, elevenfold, eightfold and 21%. Four more cases have no calculated rate. Nearly all the rates are of silanes and germanes, and none is of Mo, W, Ru, Rh or Ir, nor of an exchange between centres, a silylation, an addition to an oxo or a transfer of O.", "In 47 random cases with a rate, most of them small, a separate search from other random starts gave one over ten times higher in 1 (2%), by 300,000 times, and over ten times lower in 2.", "DFT refines only the potential's lowest saddle for a stage, unless that fails. "], "molecules": {"Cu(P(CH3)3)(acac)": {"spin": "singlet", "reacting_bonds": ["Cu–O 1.99 Å, order 0.41; summed over that group's 2 donor atoms, 0.83"], "charges_e": ["Cu +0.29"], "dipole_D": 3.92, "symmetry_number": 1}, "AlCl3": {"spin": "singlet", "reacting_bonds": ["Al–Cl 2.07 Å, order 1.27"], "charges_e": ["Al +0.54"], "dipole_D": 0.0, "symmetry_number": 6}, "Cu(P(CH3)3)Cl": {"spin": "singlet", "reacting_bonds": ["Cu–Cl 2.11 Å, order 0.97"], "charges_e": ["Cu +0.21"], "dipole_D": 9.49, "symmetry_number": 3}, "Al(acac)Cl2": {"spin": "singlet", "reacting_bonds": ["Al–O 1.80 Å, order 0.78; summed over that group's 2 donor atoms, 1.56"], "charges_e": ["Al +0.47"], "dipole_D": 7.4, "symmetry_number": 2}}, "reaction_enthalpy_at_298_K_kJ_mol": {"ωB97M-V": -184.0, "PW6B95-D3(BJ)": -185.7, "PBE0-D3(BJ)": -183.8, "r²SCAN-D4": -176.6, "range": "9.1 kJ/mol, 5% of their mean size", "signs": "agree"}, "of_which_zero_point_kJ_mol": 4.5, "reaction_entropy_at_298_K_J_mol_K": -21.3, "ωB97M-V_reaction_free_energy_at_1_bar_kJ_mol": {"100 °C": -176.2, "200 °C": -174.2, "300 °C": -172.1, "400 °C": -170.1}, "paths": [{"whole_spin": "singlet", "tries": 112, "path": "The lowest found. A lower one may exist.", "stages": [{"imaginary_mode_cm-1": "106i", "enthalpy_over_the_free_reactants_at_298_K_kJ_mol": {"ωB97M-V": -170.4, "PW6B95-D3(BJ)": -176.1, "PBE0-D3(BJ)": -167.6, "r²SCAN-D4": -160.9, "range": "15.2 kJ/mol, 9% of their mean size", "signs": "agree"}, "of_which_zero_point_kJ_mol": 4.2, "entropy_at_298_K_J_mol_K": -200.8, "parting": ["Cu–O 2.09 Å, order 0.23; summed over that group's 2 donor atoms, 0.25", "Al–Cl 2.24 Å, order 0.75"], "forming": ["Cu–Cl 2.27 Å, order 0.55", "Al–O 1.82 Å, order 0.74; summed over that group's 2 donor atoms, 0.96"], "charge_on_the_first_reactants_atoms_e": 0.42, "structure_Å": "Cu 0.00 0.00 0.00; C 2.85 0.76 2.70; H 2.80 1.63 2.03; H 2.72 1.07 3.75; H 3.84 0.31 2.58; C 1.84 -0.26 2.27; O 1.75 -0.50 1.03; C 1.05 -0.94 3.23; H 1.15 -0.68 4.28; C 0.13 -1.92 2.86; C -0.77 -2.57 3.88; H -0.53 -3.64 3.91; H -1.82 -2.49 3.54; H -0.66 -2.13 4.88; O -0.04 -2.33 1.65; C -2.46 0.50 2.17; H -1.71 0.47 2.97; H -3.33 1.09 2.49; H -2.77 -0.54 1.96; P -1.69 1.20 0.67; C -1.35 2.92 1.14; H -0.59 2.94 1.93; H -0.97 3.47 0.27; H -2.26 3.42 1.51; C -3.08 1.34 -0.49; H -3.92 1.90 -0.05; H -3.43 0.33 -0.76; H -2.75 1.84 -1.41; Al 1.21 -2.66 0.36; Cl 0.46 -4.56 -0.29; Cl 3.19 -3.06 1.05; Cl 0.79 -1.51 -1.51"}], "lowest_complexes_found": [{"what": "the products' complex", "enthalpy_over_the_free_reactants_at_298_K_kJ_mol": {"ωB97M-V": -235.9, "PW6B95-D3(BJ)": -239.8, "PBE0-D3(BJ)": -233.0, "r²SCAN-D4": -224.5, "range": "15.3 kJ/mol, 7% of their mean size", "signs": "agree"}, "entropy_at_298_K_J_mol_K": -188.6, "parting": ["Cu–O 2.83 Å, order 0.00", "Al–Cl 4.04 Å, order 0.04"], "forming": ["Cu–Cl 2.15 Å, order 0.82", "Al–O 1.78 Å, order 0.84; summed over that group's 2 donor atoms, 1.64"], "charge_on_the_first_reactants_atoms_e": 0.45}, {"what": "the reactants' complex", "enthalpy_over_the_free_reactants_at_298_K_kJ_mol": {"ωB97M-V": -214.1, "PW6B95-D3(BJ)": -216.0, "PBE0-D3(BJ)": -212.1, "r²SCAN-D4": -203.0, "range": "13.0 kJ/mol, 6% of their mean size", "signs": "agree"}, "entropy_at_298_K_J_mol_K": -188.1, "parting": ["Cu–O 2.00 Å, order 0.40; summed over that group's 2 donor atoms, 0.53", "Al–Cl 2.16 Å, order 0.94"], "forming": ["Cu–Cl 2.58 Å, order 0.23", "Al–O 1.78 Å, order 0.75"], "charge_on_the_first_reactants_atoms_e": 0.31}]}], "rates": {"°C": [100, 200, 300, 400], "log10_rate_constant_cm3_per_molecule_and_s": {"ωB97M-V": [-9.6, -9.6, -9.5, -9.5], "PW6B95-D3(BJ)": [-9.6, -9.6, -9.5, -9.5], "PBE0-D3(BJ)": [-9.6, -9.6, -9.5, -9.5], "r²SCAN-D4": [-9.6, -9.6, -9.5, -9.5], "range": [0.0, 0.0, 0.0, 0.0]}, "ωB97M-V_log10_chance_per_collision": [0.0, 0.0, 0.0, 0.0], "ωB97M-V_limited_at_300_°C_by": "the reactants' meeting, so this is only a ceiling, and the need to line up can make the real rate far lower", "ωB97M-V_tunnelling_factor_at_the_highest_saddle": [1.0, 1.0, 1.0, 1.0]}, "doubts": ["Some of these results are doubtful; see the notes after them."], "notes_on_the_results": {"doubts": ["DFT didn't confirm the potential's lowest saddle for a stage of the singlet path, so the one given is from its next, which was up to 39 kJ/mol higher.", "Its highest saddle lies below the free reactants in electronic energy, where transition-state theory overstates the rate. No barrier was sought on the way into the complex before it."]}, "run_times": ["search over shapes, conformers and spins, with the learned potential OrbMol-v2 (28 atoms): 76 s on 16 vCPUs (AMD EPYC).", "ωB97X-D3(BJ) relaxations and vibrations, and single points in four functionals, in PySCF (28 atoms): 3,054 s on 16 vCPUs (AMD EPYC).", "search over shapes, conformers and spins, with the learned potential OrbMol-v2, 3 runs (4 to 17 atoms): 13 to 48 s each on 4 vCPUs (AMD EPYC, Intel Xeon).", "ωB97X-D3(BJ) relaxations and vibrations, and single points in four functionals, in PySCF (4 atoms): 68 s on 4 vCPUs (AMD EPYC).", "ωB97X-D3(BJ) relaxations and vibrations, and single points in four functionals, in PySCF, 2 runs (15 to 17 atoms): 1,026 to 1,246 s each on 8 vCPUs (AMD EPYC, Intel Xeon).", "search for a reaction's path, with the learned potential OrbMol-v2 (32 atoms): 2,255 s on 16 vCPUs (AMD EPYC).", "ωB97X-D3(BJ) saddle search and vibrations, and single points in four functionals, in PySCF (32 atoms): 20,242 s on 32 vCPUs (AMD EPYC).", "ωB97X-D3(BJ) relaxation of a complex, its vibrations, and single points in four functionals, in PySCF, 2 runs (32 atoms): 6,411 to 11,604 s each on 32 vCPUs (AMD EPYC)."]}